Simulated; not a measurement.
{"film": "amorphous InGaZnO₄ of low density (5.24 g/cm³)", "defect": "one H in an oxygen vacancy", "series": "Single H atoms in oxygen vacancies in amorphous InGaZnO₄ of low density (5.24 g/cm³), from site to site", "method": "Plane-wave PAW DFT in our DFT code, at the one k-point (¼, ¼, ¼) and at the film's own fixed lattice. r²SCAN found the structures, with the middle of a smooth cutoff at 330 eV in the searches and then at 540 eV. HSE06, DD-PBE0 and HISS are single points at those structures, at 510 eV. DD-PBE0 has 1/ε∞ = 0.307 of exact exchange, by the film's calculated ε∞, and HISS is a double range-separated hybrid. An even number of electrons was relaxed without spin, and then tested for a lower magnetic state in r²SCAN, but in the hybrids only at saddles with a narrow gap. \"HSE06, relaxed\" is no single point, but has each structure converged again in HSE06. At each charge DFT relaxed starting structures about the site, and for a full shell that stayed there a learned potential proposed more. The lowest form at the site was taken, which needn't be the lowest in the cell. Where hops were searched, it then settled, step by step, into any lower minimum that it reaches with its electrons kept, either over less than 0.2 eV or, if that minimum is no hop away, by a way no higher than its lowest hop. Values are for the settled form unless they say otherwise. Only forms with the H on metal were searched, and a hydroxyl beside trapped electrons may lie lower. Further electrons count as the defect's if a metal within 4.2 Å of the H has a good share of them, so their trap may be a new bond beside it. Some starts at −1 moved metals or an O by 1 to 3 Å to make room for one, and how fast such a form arises is unknown. The learned potential followed up only the first round of those starts, and only where that gave a new or lower form. A hop moves an O or H by over 1.5 Å to another site, or changes what an H is bonded to. It keeps any trapped electrons at every minimum and saddle on its way, and in r²SCAN has a barrier back of at least 0.15 eV. Its barrier is r²SCAN's highest saddle over the start, with no zero-point energy or correction for images. Where it has several, those within 0.1 eV of that one were tested too, and some lower ones, as where its prefactor is large. Its rate adds the waiting time over any of them that lengthens the wait by a quarter or more in some method. An untested one may still be the slowest. A rate is along that one way, and counts no time in any minimum but the start. A hop's end may fall further. A single hop may be undone, so these aren't the activation energies of diffusion. Climbing-image nudged elastic bands (NEBs) ran towards the likeliest neighbouring minima. A saddle was sought at each hump, and any that converged was relaxed down both sides, until saddles, or NEBs with no hump, joined the two ends, or a few rounds had run. The lowest hops found are given, with each sort of end in turn. Rates are from harmonic transition-state theory with quantum modes and no thermal expansion, times Skodje and Truhlar's tunnelling factor for a parabolic barrier. A prefactor is one saddle's rate divided by exp(−barrier/kT), so it includes the zero-point energy, which the barrier leaves out. Every method's rate has r²SCAN's prefactor, in which any other mode within 15 cm⁻¹ of zero counts as 15. The modes are the whole cell's, at the lower cutoff. Structures and charges are r²SCAN's. In, Ga and Zn count as bonded to O within 2.65, 2.35 and 2.5 Å, and to H within 2.45, 2.2 and 2.25. A bond to O is broken or made if it passes that by 0.15 Å on both sides. Coordinates are in Å from the O, the vacant site, the H or the middle of two H.", "film's_making": "The film is modelled by 8 cubic, periodic and stoichiometric cells of 168 atoms, with no surface and no hydrogen of their own. A learned potential cooled each from a melt, at 10 K/ps from 1,900 to 700 K, in a swollen box that it then released, which left it less dense, with wider voids. r²SCAN relaxed the cells to zero pressure, though a cube keeps a shear stress of about 1 GPa, and aged them: it put a vacancy (neutral, and +2) or a proton at each O, or a hydride beside each metal atom, relaxed, undid that and relaxed again, and kept any form that was over 0.04 eV lower with no O–O or metal–metal bond. A wider search can still find lower ones. A sputtered or ALD film isn't made so, and its structure may differ.", "known_errors": "At 34 sites r²SCAN's search was repeated with twice the effort and another seed. Of their 50 lowest barriers, 37 stayed within 0.05 eV. The rest moved by a median of 24%, and three several-fold, mostly as the defect began in another form. At the full cutoff and with opposite finite differences, 12 hops' r²SCAN prefactors moved by 0.08 of a decade (root mean square; 20%), but the harmonic approximation itself wasn't tested. Converged again in cells eight times as large, in r²SCAN at the lower cutoff, 61 barriers moved by 0.10 eV (root mean square; 12% of their mean), and most where the defect rearranges the film widely. Nine more had saddles whose filled level lay over r²SCAN's conduction edge or within 0.3 eV of it, and at least four of those ionised. Even with their electrons kept at the defect, the nine fell by 25% on average (17% in HSE06 at those structures), and two by over 75%. At the same structures, 31 r²SCAN barriers differed in VASP by 0.05 eV (root mean square; 6%). Against the RPA at the same structures, 36 barriers of defects with H were on average 12% lower in r²SCAN, and 7 to 8% in HSE06 and DD-PBE0, while HISS's scattered by 12%. For 24 of bare vacancies, the root mean square difference was 5% in HSE06 and DD-PBE0, 10% in r²SCAN and 14% in HISS.", "lab_check": "We found no measured barrier or rate that is known to be this defect's, so these values are unchecked. Models of films' anneals and transistors' drift that were built on like calculations have missed their tests against measurements.", "cell": {"atoms": "In24 Ga24 Zn24 O96", "side_Å": 13.43, "film's_density_g/cm³": 5.24}, "site": "cell 1, site 167 (InGaZn), an O that was chosen at random, apart from its cell's others", "charges": [{"charge": "+1", "start": {"vacant_O_site_in_the_perfect_film": {"its_metals_(and_how_many_O_each_has)": "Ga at 1.91 Å (4 O), Zn at 1.95 Å (4 O), In at 2.17 Å (5 O)", "Bader_charge_e": -1.29, "electron's_potential_energy_over_the_mean_at_O_eV": -0.35}, "hydrogen_is": "H on metal", "hydrogen": [{"nearest_O_Å": 2.788, "its_metals": "Zn at 1.81 Å (3 O), In at 1.97 Å (4 O)", "Bader_charge_e": -0.45}]}, "search": "36 relaxations at neighbouring places, 21 NEBs and 30 saddles", "hops": [{"hop": "from H on metal to a hydroxyl", "saddles_on_the_way": 2, "H_moves_Å": [3.28], "film's_change": {"furthest_move": "O by 1.02 Å", "move_over_0.5_Å": "3 O, 1 Ga and 1 Zn", "bonds_broken": "1 In–O, 2 Ga–O and 1 Zn–O", "bonds_made": "1 Ga–O"}, "saddle": {"its_unstable_mode_moves_most": "H", "hydrogen": [{"nearest_O_Å": 1.526, "its_metals": "Zn at 1.79 Å (2 O), In at 2.13 Å (4 O)", "Bader_charge_e": -0.08}], "atoms_within_3.5_Å_of_the_moving_H_xyz": "H 0.00 0.00 0.00; O 0.64 -0.75 -1.17; Zn 0.32 0.15 1.76; In -2.09 0.34 -0.22; O 2.04 -0.67 1.51; O -1.98 -1.71 -0.77; In 2.07 -1.88 -0.22; O -1.44 1.31 -2.03; In 0.19 0.29 -3.03; In -0.45 -2.66 -1.81; O -2.91 -0.55 1.69; O 1.13 2.11 -2.50", "imaginary_wavenumber_cm⁻¹": 1140}, "end": {"hydrogen_is": "a hydroxyl", "hydrogen": [{"nearest_O_Å": 0.973, "next_O_Å": 2.24, "between_those_O_Å": 2.77, "nearest_O's_metals": "In at 2.07 Å (5 O), In at 2.20 Å (6 O)", "Bader_charge_e": 0.6}], "trapped_electrons": {"of_the_highest_filled_level": "Zn with 2 O has 15% (and gains 0.59 e), In with 4 O has 11% (and gains 0.57 e), Zn with 4 O has 6% (and gains -0.01 e)", "closest_of_those_metals": "Zn–In at 2.76 Å, against 3.74 in the perfect film"}}, "end_over_the_start_eV": {"r²SCAN": 0.05, "HSE06": 0.06, "DD-PBE0": 0.14, "HISS": 0.26, "HSE06, relaxed": 0.06}, "barrier_eV": {"r²SCAN": 1.3, "HSE06": 1.46, "DD-PBE0": 1.56, "HISS": 1.71, "HSE06, relaxed": 1.46}, "barrier's_range_across_methods": {"eV": 0.41, "percent_of_their_mean": 27}, "zero-point_change_eV": -0.06, "rates": {"100 °C": {"prefactor_THz": 340.0, "log10_of_the_rate_per_second": {"r²SCAN": -3.0, "HSE06": -5.2, "DD-PBE0": -6.5, "HISS": -8.5, "HSE06, relaxed": -5.2}, "range_in_decades": 5.5, "H's_rate_over_D's": 2.5}, "250 °C": {"prefactor_THz": 170.0, "log10_of_the_rate_per_second": {"r²SCAN": 1.7, "HSE06": 0.2, "DD-PBE0": -0.8, "HISS": -2.2, "HSE06, relaxed": 0.1}, "range_in_decades": 3.9, "H's_rate_over_D's": 1.8}, "400 °C": {"prefactor_THz": 130.0, "log10_of_the_rate_per_second": {"r²SCAN": 4.4, "HSE06": 3.2, "DD-PBE0": 2.4, "HISS": 1.3, "HSE06, relaxed": 3.2}, "range_in_decades": 3.1, "H's_rate_over_D's": 1.6}}}, {"hop": "from H on metal to a hydroxyl", "saddles_on_the_way": 2, "H_moves_Å": [1.07], "film's_change": {"furthest_move": "O by 2.04 Å", "move_over_0.5_Å": "3 O, 2 Ga and 1 Zn", "bonds_broken": "2 Ga–O and 2 Zn–O", "bonds_made": "2 Ga–O"}, "saddle": {"its_unstable_mode_moves_most": "H", "hydrogen": [{"nearest_O_Å": 1.405, "next_O_Å": 2.91, "between_those_O_Å": 2.82, "nearest_O's_metals": "Ga at 1.84 Å (4 O), In at 2.09 Å (5 O)", "its_metals": "Zn at 1.78 Å (2 O), In at 2.06 Å (4 O)", "Bader_charge_e": -0.05}], "atoms_within_3.5_Å_of_the_moving_H_xyz": "H 0.00 0.00 0.00; O -0.26 1.34 -0.34; Zn 0.83 -1.21 1.00; In -1.53 -0.96 -0.98; Ga -0.09 2.07 1.33; O -0.89 0.04 -2.77; Zn -1.65 -0.51 2.34; In 0.29 1.86 -2.29; O -1.58 1.45 2.19; O 1.33 1.43 2.45; O -2.38 -1.81 0.93; O 0.12 -1.12 2.96; O 2.54 -1.98 0.75; O 1.31 -2.28 -2.15", "imaginary_wavenumber_cm⁻¹": 1149}, "end": {"hydrogen_is": "a hydroxyl", "hydrogen": [{"nearest_O_Å": 0.975, "next_O_Å": 2.78, "between_those_O_Å": 3.03, "nearest_O's_metals": "Ga at 1.86 Å (4 O), In at 2.15 Å (5 O)", "Bader_charge_e": 0.54}], "trapped_electrons": {"of_the_highest_filled_level": "Zn with 2 O has 17% (and gains 0.55 e), In with 4 O has 15% (and gains 0.56 e)", "closest_of_those_metals": "Zn–In at 2.77 Å, against 3.74 in the perfect film"}}, "end_over_the_start_eV": {"r²SCAN": 0.78, "HSE06": 0.73, "DD-PBE0": 0.8, "HISS": 0.89, "HSE06, relaxed": 0.74}, "barrier_eV": {"r²SCAN": 1.55, "HSE06": 1.63, "DD-PBE0": 1.71, "HISS": 1.83, "HSE06, relaxed": 1.63}, "barrier's_range_across_methods": {"eV": 0.28, "percent_of_their_mean": 17}, "zero-point_change_eV": -0.04, "rates": {"100 °C": {"prefactor_THz": 830.0, "log10_of_the_rate_per_second": {"r²SCAN": -6.0, "HSE06": -7.1, "DD-PBE0": -8.1, "HISS": -9.8, "HSE06, relaxed": -7.1}, "range_in_decades": 3.8, "H's_rate_over_D's": 2.6}, "250 °C": {"prefactor_THz": 450.0, "log10_of_the_rate_per_second": {"r²SCAN": -0.2, "HSE06": -1.0, "DD-PBE0": -1.8, "HISS": -3.0, "HSE06, relaxed": -1.1}, "range_in_decades": 2.7, "H's_rate_over_D's": 1.8}, "400 °C": {"prefactor_THz": 360.0, "log10_of_the_rate_per_second": {"r²SCAN": 3.0, "HSE06": 2.4, "DD-PBE0": 1.8, "HISS": 0.9, "HSE06, relaxed": 2.3}, "range_in_decades": 2.1, "H's_rate_over_D's": 1.6}}}, {"hop": "from H on metal to a hydroxyl", "saddles_on_the_way": 3, "H_moves_Å": [3.28], "film's_change": {"furthest_move": "Ga by 1.00 Å", "move_over_0.5_Å": "1 Ga, 1 Zn and 1 O", "bonds_broken": "1 Ga–O and 1 Zn–O", "bonds_made": "1 Ga–O"}, "saddle": {"its_unstable_mode_moves_most": "H", "hydrogen": [{"nearest_O_Å": 1.469, "its_metals": "Zn at 1.64 Å (1 O), In at 2.42 Å (5 O)", "Bader_charge_e": 0.02}], "atoms_within_3.5_Å_of_the_moving_H_xyz": "H 0.00 0.00 0.00; O -0.22 0.26 -1.43; Zn 0.43 -0.82 1.36; In -1.78 1.49 -0.67; Zn 1.33 2.15 -0.31; O 2.35 0.66 -0.87; O -0.53 -2.68 -0.47; In -1.19 -1.54 -2.16; O -0.34 2.97 -0.03; O -2.80 -0.42 -1.15; In 1.55 0.21 -2.71; O 1.23 -2.35 2.08; O -2.97 1.50 1.08", "imaginary_wavenumber_cm⁻¹": 947}, "end": {"hydrogen_is": "a hydroxyl", "hydrogen": [{"nearest_O_Å": 0.969, "next_O_Å": 2.26, "between_those_O_Å": 2.6, "nearest_O's_metals": "In at 2.23 Å (5 O), In at 2.29 Å (6 O), In at 2.30 Å (5 O)", "Bader_charge_e": 0.59}], "trapped_electrons": {"of_the_highest_filled_level": "Zn with 2 O has 15% (and gains 0.57 e), In with 4 O has 12% (and gains 0.58 e), Zn with 4 O has 6% (and gains -0.01 e)", "closest_of_those_metals": "Zn–In at 2.76 Å, against 3.74 in the perfect film"}}, "end_over_the_start_eV": {"r²SCAN": -0.31, "HSE06": -0.29, "DD-PBE0": -0.2, "HISS": -0.05, "HSE06, relaxed": -0.28}, "barrier_eV": {"r²SCAN": 1.78, "HSE06": 1.94, "DD-PBE0": 2.07, "HISS": 2.26, "HSE06, relaxed": 1.93}, "barrier's_range_across_methods": {"eV": 0.48, "percent_of_their_mean": 24}, "zero-point_change_eV": -0.07, "rates": {"100 °C": {"prefactor_THz": 900.0, "log10_of_the_rate_per_second": {"r²SCAN": -9.1, "HSE06": -11.2, "DD-PBE0": -13.1, "HISS": -15.6, "HSE06, relaxed": -11.1}, "range_in_decades": 6.5, "H's_rate_over_D's": 1.9}, "250 °C": {"prefactor_THz": 530.0, "log10_of_the_rate_per_second": {"r²SCAN": -2.4, "HSE06": -4.0, "DD-PBE0": -5.3, "HISS": -7.1, "HSE06, relaxed": -3.9}, "range_in_decades": 4.7, "H's_rate_over_D's": 1.5}, "400 °C": {"prefactor_THz": 430.0, "log10_of_the_rate_per_second": {"r²SCAN": 1.3, "HSE06": 0.1, "DD-PBE0": -0.9, "HISS": -2.3, "HSE06, relaxed": 0.2}, "range_in_decades": 3.6, "H's_rate_over_D's": 1.4}}}]}], "note_on_the_runs": "A run of rough relaxations has up to four, with the time of all and the steps of the longest.", "run_times": ["rough r²SCAN relaxations of a search, in our DFT code, 9 runs (168 atoms): 348 to 822 s each on 8 vCPUs (AMD EPYC, Intel Xeon).", "rough r²SCAN bands, with their saddles and descents, in our DFT code, 21 runs (168 atoms): 332 to 3,003 s each on 8 vCPUs (AMD EPYC, Intel Xeon).", "r²SCAN saddle search and single point, in our DFT code, 3 runs (168 atoms): 337 to 495 s each on 8 vCPUs (AMD EPYC).", "single points in HSE06, DD-PBE0, HISS, with the search for lower states, in our DFT code, 6 runs (168 atoms): 39 to 60 s each on one H200.", "HSE06 saddle search and single point, in our DFT code, 3 runs (168 atoms): 33 to 36 s each on one H200.", "r²SCAN relaxation and single point, in our DFT code, 3 runs (168 atoms): 255 to 351 s each on 8 vCPUs (AMD EPYC).", "HSE06 relaxation and single point, in our DFT code, 3 runs (168 atoms): 23 to 36 s each on one H200.", "the whole cell's rough r²SCAN force constants, by finite differences, in our DFT code, 4 runs (168 atoms): 181 to 210 s each on one H200."]}